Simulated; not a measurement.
{"material": "P6₃/mmc BN(0001) on P4/nmm AcOCl(001)", "family": "junctions of semiconductors and insulators", "design": {"substrate": "AcOCl", "film": "BN", "fit": 1}, "method": "One abrupt interface between two stoichiometric slabs in vacuum, at 0 K, with the film strained to the substrate. Indices are on the axes of each space group's standard setting. Each crystal was relaxed beforehand in r²SCAN+rVV10 in VASP. The learned potential PET-MAD ranked its faces and endings, and with D3 chose the arrangement, and but for magnetic metals and some other magnets set the film's thinning and inner displacements and each slab's far face, which DFT holds as they are. r²SCAN+rVV10 in our DFT code (PAW, 480 eV, dipole correction) relaxed up to 6 Å on each side of the interface, and the same atoms of each slab alone, for up to three pairs of endings. The values are those of the pair with the highest work of separation less the cost of its two cuts, which is the potential's less what the bare slabs gain in DFT. Band edges are those of the unstrained bulk crystals in HSE06, plus any spin–orbit shift from r²SCAN in VASP, lined up by the atoms' potentials in each slab's middle, and followed to the interface along any field there.", "check_against_measurements": {"summary": "The valence offsets were compared with published measurements on 103 pairs, whatever face was measured, and the conduction offsets on 40, many of them derived from measured gaps. They were 0.91 and 0.93 eV off (root mean square). Half of the valence offsets were within 0.38 eV, but 19 missed by over 1 eV, and the worst by 3.9 eV. Sorted afterwards, those with a face that is said to be made neutral by a partly filled plane, or with a warning of a field, did no better than predicting no change, and those with a gap of over 6 eV were about 1.2 eV off. The work and the dipole are unchecked. About a fifth of the library was added after this comparison: most of its magnets, ordered alloys and semimetals, every crystal of over 24 atoms, and those with Pr, Nd or a noble gas.", "properties": {"valence offset": {"bar": "missed, with a mean error in a change of 0.92 eV, against a bar of 0.35 and 1.76 for predicting no change", "least_change_taken_as_resolved": "0.95 eV"}, "conduction offset": {"bar": "missed, with a mean error in a change of 0.70 eV, against a bar of 0.35 and 1.42 for predicting no change", "least_change_taken_as_resolved": "0.95 eV"}}}, "warnings": ["Nothing tests how far the two crystals would react in time, or whether this interface could be grown. Other faces, endings or oxygen contents can give very different values."], "substrate": {"formula": "AcOCl", "space_group": "P4/nmm", "lattice_lengths_A": [4.239, 4.239, 7.088], "face": "(001)", "cells_in_the_ending": 1, "outer_planes_before_relaxing": "Cl, Ac at 1.3 Å, O₂ at 2.6 Å", "on_the_relaxed_bare_face": "each element's outermost atom lies at a depth of 0.0 Å for Cl, 1.4 Å for Ac and 2.7 Å for O", "hse06_gap_eV": 5.69, "r2scan_rvv10_gap_without_spin_orbit_coupling_eV": 4.69, "spin_orbit_coupling_included": true, "bare_ionisation_energy_eV": 7.68, "bare_electron_affinity_eV": 1.99}, "film": {"formula": "BN", "space_group": "P6_3/mmc", "lattice_lengths_A": [2.502, 2.502, 6.471], "face": "(0001)", "cells_in_the_ending": 1, "outer_planes_before_relaxing": "BN, BN at 3.2 Å", "on_the_relaxed_bare_face": "each element's outermost atom lies at a depth of 0.0 Å for B and 0.0 Å for N", "note": "The lattice lengths are the unstrained crystal's, and the bare levels the strained film's.", "hse06_gap_eV": 5.52, "r2scan_rvv10_gap_without_spin_orbit_coupling_eV": 4.72, "spin_orbit_coupling_included": false, "bare_ionisation_energy_eV": 6.57, "bare_electron_affinity_eV": 1.06}, "fit": "10 cells of BN(0001) on 3 of AcOCl(001), with [1-100] along [100], in 53.9 Å² and 174 atoms; the film is strained by +1.7% and −2.2% in the plane and +0.4% along its normal", "values": {"valence_offset_eV": 0.89, "conduction_offset_eV": 0.72, "work_of_separation_J_per_m2": 0.26, "shortest_distance_across_A": 3.25, "interface_dipole_eV": -0.22, "alignment": "staggered (type II), with the lower conduction edge in AcOCl and the higher valence edge in BN"}, "standard_errors": {}, "definitions": {"valence_offset_eV": "The film's valence edge less the substrate's.", "conduction_offset_eV": "The film's conduction edge less the substrate's.", "work_of_separation_J_per_m2": "The energy to part the interface into two relaxed slabs, with the film still strained.", "shortest_distance_across_A": "The shortest distance between an atom of the substrate and one of the film.", "interface_dipole_eV": "How far joining raises the film's levels against the substrate's, from where a common vacuum level puts them."}, "search": ["the learned potential PET-MAD, with D3's dispersion, relaxed 32 placings, and has a work of separation of 0.38 J/m² for this one", "AcOCl ends, before relaxing and in one cell of its face, in Cl, Ac at 1.3 Å, O₂ at 2.6 Å", "BN ends, before relaxing and in one cell of its face, in BN, BN at 3.2 Å"], "other_endings": [], "bonding": "shortest distance across 3.25 Å (N–Cl, the film's atom first); contacts within 1.17 times their covalent radii and 0.7 Å of both atoms' shortest: none", "structure": {"cell_A": [[4.239, 0.0, 0.0], [0.0, 12.717, 0.0], [0.0, 0.0, 53.76]], "symbols": "Cl Ac O O Ac Cl Cl Ac O O Ac Cl Cl Ac O O Ac Cl Cl Ac O O Ac Cl Cl Ac O O Ac Cl Cl Ac O O Ac Cl Cl Ac O O Ac Cl Cl Ac O O Ac Cl Cl Ac O O Ac Cl B N B N B N B N B N B N B N B N B N B N B N B N B N B N B N B N B N B N B N B N B N B N B N B N B N B N B N B N B N B N B N B N B N B N B N B N B N B N B N B N B N B N B N B N B N B N B N B N B N B N B N B N B N B N B N B N B N B N B N B N", "substrate_atoms": 54, "positions_from_the_learned_potential_A": [[2.11, 0.01, 7.44], [0.0, 2.12, 8.81], [0.01, 0.0, 10.06], [2.12, 2.12, 10.06], [2.12, 0.0, 11.32], [0.0, 2.12, 12.62], [2.12, 0.0, 14.49], [0.0, 2.12, 15.83], [0.0, 0.0, 17.1], [2.12, 2.12, 17.1], [2.12, 0.0, 18.37], [0.0, 2.12, 19.71], [2.12, 0.0, 21.58], [0.0, 2.13, 22.93], [0.01, 0.0, 24.15], [2.13, 2.13, 24.16], [2.12, 0.0, 25.43], [4.24, 2.11, 26.66], [2.11, 4.25, 7.44], [0.0, 6.36, 8.81], [0.01, 4.24, 10.06], [2.12, 6.36, 10.06], [2.12, 4.24, 11.32], [0.0, 6.36, 12.62], [2.12, 4.24, 14.49], [0.0, 6.36, 15.83], [0.0, 4.24, 17.1], [2.12, 6.36, 17.1], [2.12, 4.24, 18.37], [0.0, 6.36, 19.71], [2.12, 4.24, 21.58], [0.0, 6.35, 22.93], [0.01, 4.24, 24.17], [2.13, 6.35, 24.16], [2.12, 4.24, 25.47], [4.24, 6.37, 26.67], [2.11, 8.49, 7.44], [0.0, 10.6, 8.81], [0.01, 8.48, 10.06], [2.12, 10.6, 10.06], [2.12, 8.48, 11.32], [0.0, 10.6, 12.62], [2.12, 8.48, 14.49], [0.0, 10.6, 15.83], [0.0, 8.48, 17.1], [2.12, 10.6, 17.1], [2.12, 8.48, 18.37], [0.0, 10.6, 19.71], [2.12, 8.48, 21.58], [0.0, 10.6, 22.91], [0.01, 8.48, 24.15], [2.13, 10.6, 24.15], [2.12, 8.48, 25.44], [0.01, 10.6, 26.67], [4.07, 4.34, 46.32], [3.37, 5.61, 46.32], [3.33, 5.6, 42.97], [4.03, 4.33, 42.97], [4.05, 4.35, 39.62], [3.35, 5.62, 39.62], [3.35, 5.61, 36.37], [4.04, 4.34, 36.37], [4.05, 4.34, 33.02], [3.36, 5.61, 33.01], [3.35, 5.59, 29.69], [4.04, 4.32, 29.68], [4.07, 6.88, 46.32], [3.37, 8.15, 46.32], [3.33, 8.15, 42.97], [4.03, 6.88, 42.97], [4.05, 6.89, 39.62], [3.35, 8.16, 39.62], [3.35, 8.16, 36.37], [4.04, 6.89, 36.37], [4.05, 6.88, 33.02], [3.36, 8.15, 33.02], [3.35, 8.13, 29.72], [4.04, 6.86, 29.74], [1.95, 5.61, 46.32], [1.25, 6.88, 46.32], [1.21, 6.88, 42.97], [1.91, 5.6, 42.97], [1.93, 5.62, 39.62], [1.23, 6.89, 39.62], [1.23, 6.89, 36.37], [1.92, 5.61, 36.37], [1.93, 5.61, 33.02], [1.24, 6.88, 33.02], [1.23, 6.86, 29.68], [1.92, 5.59, 29.62], [4.07, 9.43, 46.32], [3.37, 10.7, 46.32], [3.33, 10.69, 42.97], [4.03, 9.42, 42.97], [4.05, 9.43, 39.62], [3.35, 10.7, 39.62], [3.35, 10.7, 36.37], [4.04, 9.43, 36.37], [4.05, 9.43, 33.02], [3.36, 10.7, 33.02], [3.35, 10.68, 29.75], [4.04, 9.4, 29.75], [1.95, 8.15, 46.32], [1.25, 9.43, 46.32], [1.21, 9.42, 42.97], [1.91, 8.15, 42.97], [1.93, 8.16, 39.62], [1.23, 9.43, 39.62], [1.23, 9.43, 36.37], [1.92, 8.16, 36.37], [1.93, 8.15, 33.02], [1.24, 9.42, 33.02], [1.23, 9.41, 29.73], [1.92, 8.14, 29.64], [4.07, 11.97, 46.32], [3.37, 0.52, 46.32], [3.33, 0.52, 42.97], [4.03, 11.96, 42.97], [4.05, 11.98, 39.62], [3.35, 0.53, 39.62], [3.35, 0.53, 36.37], [4.04, 11.97, 36.37], [4.05, 11.97, 33.02], [3.36, 0.52, 33.02], [3.35, 0.5, 29.73], [4.04, 11.95, 29.75], [1.95, 10.7, 46.32], [1.25, 11.97, 46.32], [1.21, 11.96, 42.97], [1.91, 10.69, 42.97], [1.93, 10.7, 39.62], [1.23, 11.98, 39.62], [1.23, 11.97, 36.37], [1.92, 10.7, 36.37], [1.93, 10.7, 33.02], [1.24, 11.97, 33.02], [1.23, 11.95, 29.73], [1.92, 10.68, 29.73], [4.07, 1.8, 46.32], [3.37, 3.07, 46.32], [3.33, 3.06, 42.97], [4.03, 1.79, 42.97], [4.05, 1.8, 39.62], [3.35, 3.07, 39.62], [3.35, 3.07, 36.37], [4.04, 1.8, 36.37], [4.05, 1.79, 33.02], [3.36, 3.07, 33.01], [3.35, 3.04, 29.69], [4.04, 1.78, 29.75], [1.95, 0.52, 46.32], [1.25, 1.8, 46.32], [1.21, 1.79, 42.97], [1.91, 0.52, 42.97], [1.93, 0.53, 39.62], [1.23, 1.8, 39.62], [1.23, 1.8, 36.37], [1.92, 0.53, 36.37], [1.93, 0.52, 33.02], [1.24, 1.79, 33.02], [1.23, 1.77, 29.68], [1.92, 0.5, 29.65], [1.95, 3.07, 46.32], [1.25, 4.34, 46.32], [1.21, 4.33, 42.97], [1.91, 3.06, 42.97], [1.93, 3.07, 39.62], [1.23, 4.35, 39.62], [1.23, 4.34, 36.37], [1.92, 3.07, 36.37], [1.94, 3.07, 33.02], [1.24, 4.34, 33.01], [1.23, 4.32, 29.66], [1.92, 3.05, 29.62]], "relaxed_positions_A": [[2.11, 0.01, 7.44], [0.0, 2.12, 8.81], [0.01, 0.0, 10.06], [2.12, 2.12, 10.06], [2.12, 0.0, 11.32], [0.0, 2.12, 12.62], [2.12, 0.0, 14.49], [0.0, 2.12, 15.83], [0.0, 0.0, 17.1], [2.12, 2.12, 17.1], [2.12, 0.0, 18.37], [0.0, 2.12, 19.71], [2.12, 0.0, 21.58], [-0.0, 2.12, 22.91], [-0.0, -0.0, 24.18], [2.12, 2.12, 24.17], [2.12, 0.0, 25.44], [4.24, 2.12, 26.77], [2.11, 4.25, 7.44], [0.0, 6.36, 8.81], [0.01, 4.24, 10.06], [2.12, 6.36, 10.06], [2.12, 4.24, 11.32], [0.0, 6.36, 12.62], [2.12, 4.24, 14.49], [0.0, 6.36, 15.83], [0.0, 4.24, 17.1], [2.12, 6.36, 17.1], [2.12, 4.24, 18.37], [0.0, 6.36, 19.71], [2.12, 4.24, 21.58], [-0.0, 6.36, 22.91], [-0.0, 4.24, 24.17], [2.12, 6.36, 24.17], [2.12, 4.24, 25.44], [4.24, 6.35, 26.77], [2.11, 8.49, 7.44], [0.0, 10.6, 8.81], [0.01, 8.48, 10.06], [2.12, 10.6, 10.06], [2.12, 8.48, 11.32], [0.0, 10.6, 12.62], [2.12, 8.48, 14.49], [0.0, 10.6, 15.83], [0.0, 8.48, 17.1], [2.12, 10.6, 17.1], [2.12, 8.48, 18.37], [0.0, 10.6, 19.71], [2.12, 8.48, 21.58], [-0.0, 10.6, 22.91], [-0.0, 8.48, 24.18], [2.12, 10.6, 24.18], [2.12, 8.48, 25.44], [-0.0, 10.6, 26.78], [4.02, 4.33, 46.37], [3.33, 5.61, 46.37], [3.29, 5.6, 43.02], [3.98, 4.33, 43.02], [4.0, 4.34, 39.67], [3.31, 5.61, 39.67], [3.3, 5.61, 36.42], [4.0, 4.34, 36.42], [4.08, 4.34, 33.19], [3.39, 5.61, 33.19], [3.32, 5.61, 29.95], [4.02, 4.34, 29.94], [4.02, 6.88, 46.37], [3.33, 8.15, 46.37], [3.29, 8.14, 43.02], [3.98, 6.87, 43.02], [4.0, 6.88, 39.67], [3.31, 8.16, 39.67], [3.3, 8.15, 36.42], [4.0, 6.88, 36.42], [4.08, 6.88, 33.19], [3.39, 8.15, 33.19], [3.32, 8.15, 29.96], [4.02, 6.88, 30.0], [1.9, 5.61, 46.37], [1.21, 6.88, 46.37], [1.17, 6.87, 43.02], [1.86, 5.6, 43.02], [1.88, 5.61, 39.67], [1.19, 6.88, 39.67], [1.18, 6.88, 36.42], [1.88, 5.61, 36.42], [1.96, 5.61, 33.19], [1.27, 6.88, 33.19], [1.2, 6.88, 29.94], [1.9, 5.61, 29.92], [4.02, 9.42, 46.37], [3.33, 10.69, 46.37], [3.29, 10.69, 43.02], [3.98, 9.41, 43.02], [4.0, 9.43, 39.67], [3.31, 10.7, 39.67], [3.3, 10.7, 36.42], [4.0, 9.42, 36.42], [4.08, 9.42, 33.19], [3.39, 10.69, 33.19], [3.32, 10.69, 29.95], [4.02, 9.42, 29.97], [1.9, 8.15, 46.37], [1.21, 9.42, 46.37], [1.17, 9.41, 43.02], [1.86, 8.14, 43.02], [1.88, 8.16, 39.67], [1.19, 9.43, 39.67], [1.18, 9.42, 36.42], [1.88, 8.15, 36.42], [1.96, 8.15, 33.19], [1.27, 9.42, 33.19], [1.2, 9.43, 29.94], [1.9, 8.15, 29.9], [4.02, 11.96, 46.37], [3.33, 0.52, 46.37], [3.29, 0.51, 43.02], [3.98, 11.96, 43.02], [4.0, 11.97, 39.67], [3.31, 0.53, 39.67], [3.3, 0.52, 36.42], [4.0, 11.97, 36.42], [4.08, 11.97, 33.19], [3.39, 0.52, 33.19], [3.32, 0.52, 29.96], [4.02, 11.97, 29.96], [1.9, 10.69, 46.37], [1.21, 11.96, 46.37], [1.17, 11.96, 43.02], [1.86, 10.69, 43.02], [1.88, 10.7, 39.67], [1.19, 11.97, 39.67], [1.18, 11.97, 36.42], [1.88, 10.7, 36.42], [1.96, 10.7, 33.19], [1.27, 11.97, 33.19], [1.2, 11.97, 29.93], [1.9, 10.7, 29.93], [4.02, 1.79, 46.37], [3.33, 3.06, 46.37], [3.29, 3.06, 43.02], [3.98, 1.78, 43.02], [4.0, 1.8, 39.67], [3.31, 3.07, 39.67], [3.3, 3.07, 36.42], [4.0, 1.79, 36.42], [4.08, 1.79, 33.19], [3.39, 3.06, 33.19], [3.32, 3.06, 29.95], [4.02, 1.79, 30.0], [1.9, 0.52, 46.37], [1.21, 1.79, 46.37], [1.17, 1.78, 43.02], [1.86, 0.51, 43.02], [1.88, 0.53, 39.67], [1.19, 1.8, 39.67], [1.18, 1.79, 36.42], [1.88, 0.52, 36.42], [1.96, 0.52, 33.19], [1.27, 1.79, 33.19], [1.2, 1.79, 29.94], [1.9, 0.52, 29.9], [1.9, 3.06, 46.37], [1.21, 4.33, 46.37], [1.17, 4.33, 43.02], [1.86, 3.06, 43.02], [1.88, 3.07, 39.67], [1.19, 4.34, 39.67], [1.18, 4.34, 36.42], [1.88, 3.07, 36.42], [1.96, 3.06, 33.19], [1.27, 4.34, 33.19], [1.2, 4.34, 29.93], [1.9, 3.07, 29.91]], "largest_force_eV_per_A": 0.039}, "run_times": ["structure search with the learned potential PET-MAD and D3 (174 atoms): 552 s on 16 vCPUs (Intel Xeon).", "r²SCAN+rVV10 potentials and edges of a bulk crystal in our DFT code (6 atoms): 10 s on 16 vCPUs (AMD EPYC).", "HSE06 band edges of a bulk crystal in our DFT code (6 atoms): 66 s on 16 vCPUs (AMD EPYC).", "r²SCAN+rVV10 potentials and edges of a bulk crystal in our DFT code (4 atoms): 3 s on 16 vCPUs (AMD EPYC).", "HSE06 band edges of a bulk crystal in our DFT code (4 atoms): 4 s on 16 vCPUs (AMD EPYC).", "r²SCAN+rVV10 relaxation of a slab in our DFT code, 2 runs (54 to 174 atoms): 129 to 2,983 s each on 16 vCPUs (AMD EPYC).", "r²SCAN+rVV10 single point of a slab in our DFT code, 2 runs (54 to 174 atoms): 113 to 440 s each on 16 vCPUs (AMD EPYC).", "r²SCAN+rVV10 relaxation of a slab in our DFT code (120 atoms): 43 s on 16 vCPUs (AMD EPYC).", "r²SCAN+rVV10 single point of a slab in our DFT code (120 atoms): 28 s on 16 vCPUs (AMD EPYC)."]}